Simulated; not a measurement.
{"formula": "ScAgGa", "space_group": "Imm2", "property": "orbital make-up of the electronic states", "method": {"name": "r²SCAN, with Löwdin's projections of the states", "program": "our DFT code", "known_error": "In our tests on 61 crystals, our DFT code and VASP agreed within 0.05 eV on a centre and 1 point on a share nine times in ten, but another choice of orbitals often changes a share by 10 to 60% of itself, and typically moves a centre by 0.1 eV, or by 0.3 for an early metal's d and 0.7 for a metal's p."}, "notes": ["Our DFT code projects the states on free atoms' orbitals, made orthogonal by Löwdin's method, and our own script averages over energy, so counts and shares are approximate.", "A shell's centre is the mean energy of the middle 80% of its filled states, over all its element's atoms, and its marks are the means around their 10% and 90% points. Its count includes its share of the bonds, so a formally empty shell has one too.", "Energies are from the Fermi level, and states are counted down to −12 eV, or −17 for Sc 3d, Ga 4s and Ga 4p. A shell may have gaps between its marks, so its centre is a mean and needn't be a level. Weight in a distant band can pull a mark far out, and the centre too.", "Densities of states are of both spins, and are converged to about 5%, except beside narrow peaks and in dips. Those at the Fermi level are averaged over about 0.1 eV, so beside a steep edge they take in its tail.", "The rest of the states lies in shells that aren't named, such as most elements' outer s, or in no orbital, as between the atoms. Most metals' empty p shells aren't projected on, so their neighbours' counts and shares take in part of that weight.", "The d shell of Sc is wide enough to take in part of the neighbours' states, so its weight in the filled states and at the Fermi level can be too high."], "values": {"filled_shells": {"Sc 3d": {"electrons_per_atom": 1.8, "centre_eV": -1.92, "lower_mark_eV": -5.9, "upper_mark_eV": -0.3}, "Ag 4d": {"electrons_per_atom": 9.7, "centre_eV": -5.54, "lower_mark_eV": -6.1, "upper_mark_eV": -4.6}, "Ga 4s": {"electrons_per_atom": 1.3, "centre_eV": -6.73, "lower_mark_eV": -8.7, "upper_mark_eV": -2.7}, "Ga 4p": {"electrons_per_atom": 2.8, "centre_eV": -2.6, "lower_mark_eV": -6.2, "upper_mark_eV": -0.7}}, "states_at_the_fermi_level_per_eV_per_atom": 0.39, "mean_states_per_eV_per_atom_in_ranges_from_the_fermi_level": {"−1.5 to 0 eV": 0.54, "−0.3 to 0 eV": 0.35, "0 to 0.3 eV": 0.59, "0 to 1.5 eV": 0.62}, "shares_at_the_fermi_level_percent": {"Sc 3d": 68, "Ga 4p": 12, "Ag 4d": 4, "Ga 4s": 1, "the rest": 16}, "states_at_the_fermi_level_per_eV_per_atom_of_its_element": {"Sc 3d": 0.78, "Ag 4d": 0.049, "Ga 4s": 0.013, "Ga 4p": 0.13}}, "structure": {"cell": {"a": 4.445, "b": 6.496, "c": 7.685}, "sites": [["Sc", "2a", 0, 0, 0], ["Sc", "2b", 0, 0.5, 0.021], ["Ag", "4d", 0, 0.2415, 0.3448], ["Ga", "4d", 0, 0.287, 0.6777]], "relaxed_in": "r²SCAN", "starting_structure": "a guess, made by putting other elements into another crystal's structure, and relaxing or resizing it with learned potentials"}, "ground_state": {"method": "r²SCAN", "program": "our DFT code", "energy_above_hull_meV_per_atom": 0, "magnetic_order": "none"}, "notes_on_the_results": {"notes": ["Within 1.5 eV of the Fermi level the density of states, per eV and atom and averaged over about 0.1 eV, is highest (0.82) at +0.35 eV. Within 1.5 eV of the Fermi level it is lowest (0.34) at −0.15 eV."]}, "run_times": {"this_property": ["Our DFT code, r²SCAN single point with density of states (6 atoms, 9×9×9 k-mesh, 17×17×17 k-mesh for the density of states): 44 s on 16 vCPUs (AMD EPYC)."]}}